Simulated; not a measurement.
{"material": "Pnnm FeP₂(101) on C2/m Al₂O₃(100)", "family": "junctions of semiconductors and insulators", "design": {"substrate": "Al2O3 C2/m", "film": "FeP2", "fit": 1}, "method": "One abrupt interface between two stoichiometric slabs in vacuum, at 0 K, with the film strained to the substrate. Indices are on the axes of each space group's standard setting. Each crystal was relaxed beforehand in r²SCAN+rVV10 in VASP. The learned potential PET-MAD ranked its faces and endings, and with D3 chose the arrangement, and but for magnetic metals and some other magnets set the film's thinning and inner displacements and each slab's far face, which DFT holds as they are. r²SCAN+rVV10 in our DFT code (PAW, 480 eV, dipole correction) relaxed up to 6 Å on each side of the interface, and the same atoms of each slab alone, for up to three pairs of endings. The values are those of the pair with the highest work of separation less the cost of its two cuts, which is the potential's less what the bare slabs gain in DFT. Band edges are those of the unstrained bulk crystals in HSE06, plus any spin–orbit shift from r²SCAN in VASP, lined up by the atoms' potentials in each slab's middle, and followed to the interface along any field there.", "check_against_measurements": {"summary": "The valence offsets were compared with published measurements on 103 pairs, whatever face was measured, and the conduction offsets on 40, many of them derived from measured gaps. They were 0.91 and 0.93 eV off (root mean square). Half of the valence offsets were within 0.38 eV, but 19 missed by over 1 eV, and the worst by 3.9 eV. Sorted afterwards, those with a face that is said to be made neutral by a partly filled plane, or with a warning of a field, did no better than predicting no change, and those with a gap of over 6 eV were about 1.2 eV off. The work and the dipole are unchecked. About a fifth of the library was added after this comparison: most of its magnets, ordered alloys and semimetals, every crystal of over 24 atoms, and those with Pr, Nd or a noble gas.", "properties": {"valence offset": {"bar": "missed, with a mean error in a change of 0.92 eV, against a bar of 0.35 and 1.76 for predicting no change", "least_change_taken_as_resolved": "0.95 eV"}, "conduction offset": {"bar": "missed, with a mean error in a change of 0.70 eV, against a bar of 0.35 and 1.42 for predicting no change", "least_change_taken_as_resolved": "0.95 eV"}}}, "known_limit": "Our DFT code often warns that a k-mesh, which is shifted off Γ, lacks the crystal's symmetry. For 107 bulk crystals with that warning, the HSE06 gaps were within 0.1 eV of VASP's. Its effect on the slabs is untested.", "warnings": ["Nothing tests how far the two crystals would react in time, or whether this interface could be grown. Other faces, endings or oxygen contents can give very different values."], "caution": "Some of these results are doubtful; see the notes after them.", "substrate": {"formula": "Al2O3", "space_group": "C2/m", "lattice_lengths_A": [11.754, 2.903, 5.61], "face": "(100)", "cells_in_the_ending": 1, "outer_planes_before_relaxing": "AlO₂, Al at 0.9 Å, O₂ at 2.0 Å", "on_the_relaxed_bare_face": "each element's outermost atom lies at a depth of 0.0 Å for O and 0.3 Å for Al", "hse06_gap_eV": 6.64, "r2scan_rvv10_gap_without_spin_orbit_coupling_eV": 5.57, "spin_orbit_coupling_included": false, "bare_ionisation_energy_eV": 7.94, "bare_electron_affinity_eV": 1.3}, "film": {"formula": "FeP2", "space_group": "Pnnm", "lattice_lengths_A": [4.918, 5.621, 2.711], "face": "(101)", "cells_in_the_ending": 1, "outer_planes_before_relaxing": "P₂, Fe₂ at 0.4 Å, P₂ at 0.8 Å, P₂ at 2.4 Å", "on_the_relaxed_bare_face": "each element's outermost atom lies at a depth of 0.0 Å for P and 0.3 Å for Fe", "note": "The lattice lengths are the unstrained crystal's, and the bare levels the strained film's.", "hse06_gap_eV": 1.61, "r2scan_rvv10_gap_without_spin_orbit_coupling_eV": 0.68, "spin_orbit_coupling_included": false, "bare_ionisation_energy_eV": 5.81, "bare_electron_affinity_eV": 4.2}, "fit": "1 cell of FeP₂(101) on 2 of Al₂O₃(100), with [10-1] along [001], in 32.6 Å² and 140 atoms; the film is strained by +3.3% and −0.1% in the plane and −0.4% along its normal", "values": {"valence_offset_eV": 2.74, "conduction_offset_eV": -2.29, "work_of_separation_J_per_m2": 0.56, "shortest_distance_across_A": 2.63, "interface_dipole_eV": 0.61, "alignment": "straddling (type I), with the lower conduction edge in FeP₂ and the higher valence edge in FeP₂"}, "standard_errors": {}, "definitions": {"valence_offset_eV": "The film's valence edge less the substrate's.", "conduction_offset_eV": "The film's conduction edge less the substrate's.", "work_of_separation_J_per_m2": "The energy to part the interface into two relaxed slabs, with the film still strained.", "shortest_distance_across_A": "The shortest distance between an atom of the substrate and one of the film.", "interface_dipole_eV": "How far joining raises the film's levels against the substrate's, from where a common vacuum level puts them."}, "search": ["the learned potential PET-MAD, with D3's dispersion, relaxed 32 placings, and has a work of separation of 0.70 J/m² for this one", "Al₂O₃ ends, before relaxing and in one cell of its face, in AlO₂, Al at 0.9 Å, O₂ at 2.0 Å", "FeP₂ ends, before relaxing and in one cell of its face, in P₂, Fe₂ at 0.4 Å, P₂ at 0.8 Å, P₂ at 2.4 Å"], "other_endings": [], "bonding": "shortest distance across 2.63 Å (Fe–O, the film's atom first); contacts within 1.17 times their covalent radii and 0.7 Å of both atoms' shortest: none", "structure": {"cell_A": [[0.0, 5.61, 0.0], [-5.806, 0.0, 0.0], [0.0, 0.0, 60.48]], "symbols": "O O Al Al O O Al Al O O O O Al Al O O Al Al O O O O Al Al O O Al Al O O O O Al Al O O Al Al O O O O Al Al O O Al Al O O O O Al Al O O Al Al O O O O Al Al O O Al Al O O O O Al Al O O Al Al O O P P Fe Fe P P P P Fe Fe P P P P Fe Fe P P P P Fe Fe P P P P Fe Fe P P P P Fe Fe P P P P Fe Fe P P P P Fe Fe P P P P Fe Fe P P P P Fe Fe P P", "substrate_atoms": 80, "positions_from_the_learned_potential_A": [[-1.45, 1.14, 7.86], [-1.45, 4.31, 7.89], [-2.9, 5.53, 8.12], [-1.45, 2.72, 8.7], [-2.9, 2.7, 9.72], [-2.9, 5.56, 9.94], [-1.45, 5.52, 10.91], [-2.9, 2.8, 11.6], [-1.45, 3.97, 11.69], [-1.45, 1.45, 11.8], [-2.9, 2.64, 13.54], [-0.0, 0.11, 13.67], [-1.45, 1.28, 13.71], [-2.9, 4.16, 14.48], [-1.45, 4.11, 15.46], [-1.45, 1.41, 15.57], [-2.9, 1.36, 16.55], [-1.45, 4.23, 17.32], [-2.9, 5.41, 17.36], [-0.0, 2.88, 17.49], [-1.45, 4.06, 19.25], [-1.45, 1.53, 19.37], [-2.9, 2.71, 19.42], [-1.45, 5.59, 20.18], [-2.9, 5.54, 21.17], [-2.9, 2.83, 21.27], [-1.45, 2.78, 22.26], [-2.9, 0.05, 23.02], [-1.45, 1.23, 23.07], [-1.45, 4.31, 23.19], [-2.9, 5.48, 24.96], [-5.81, 2.97, 25.08], [-1.45, 4.14, 25.11], [-2.9, 1.4, 25.86], [-1.45, 1.37, 26.85], [-1.45, 4.23, 27.01], [-5.8, 4.2, 27.99], [-1.44, 1.4, 28.69], [-5.8, 2.6, 28.73], [-5.78, 0.12, 28.94], [-4.35, 1.14, 7.86], [-4.35, 4.31, 7.89], [-5.81, 5.53, 8.12], [-4.35, 2.72, 8.7], [-5.81, 2.7, 9.72], [-5.8, 5.56, 9.94], [-4.35, 5.52, 10.91], [-5.8, 2.8, 11.6], [-4.35, 3.97, 11.69], [-4.35, 1.45, 11.8], [-5.81, 2.64, 13.54], [-2.9, 0.11, 13.67], [-4.35, 1.28, 13.71], [0.0, 4.16, 14.48], [-4.35, 4.11, 15.46], [-4.35, 1.41, 15.57], [0.0, 1.36, 16.55], [-4.35, 4.23, 17.32], [0.0, 5.41, 17.36], [-2.9, 2.88, 17.49], [-4.35, 4.06, 19.25], [-4.35, 1.53, 19.37], [0.0, 2.71, 19.42], [-4.35, 5.59, 20.18], [0.0, 5.54, 21.17], [0.0, 2.83, 21.27], [-4.35, 2.78, 22.26], [0.0, 0.05, 23.02], [-4.35, 1.23, 23.07], [-4.35, 4.31, 23.19], [-0.0, 5.49, 24.96], [-2.9, 2.97, 25.09], [-4.35, 4.14, 25.11], [-5.8, 1.42, 25.86], [-4.35, 1.37, 26.84], [-4.35, 4.24, 27.0], [-2.91, 4.22, 27.98], [-4.35, 1.4, 28.68], [-2.95, 2.68, 28.91], [-2.89, 0.2, 28.77], [-5.12, 3.2, 52.61], [-3.85, 0.39, 52.62], [-3.1, 2.41, 52.28], [-0.07, 5.21, 52.28], [-0.91, 1.66, 52.15], [-2.25, 4.47, 52.15], [-5.19, 4.49, 50.39], [-3.79, 1.68, 50.39], [-3.03, 3.77, 50.0], [-0.14, 0.97, 50.0], [-0.9, 3.02, 49.61], [-2.26, 0.22, 49.62], [-5.18, 0.17, 48.06], [-3.79, 2.98, 48.06], [-3.04, 5.05, 47.66], [-0.13, 2.25, 47.66], [-0.89, 4.33, 47.26], [-2.28, 1.52, 47.26], [-5.18, 1.48, 45.7], [-3.79, 4.29, 45.7], [-3.04, 0.75, 45.3], [-0.13, 3.56, 45.3], [-0.89, 0.03, 44.9], [-2.28, 2.83, 44.9], [-5.18, 2.79, 43.33], [-3.79, 5.6, 43.33], [-3.04, 2.06, 42.94], [-0.13, 4.87, 42.93], [-0.89, 1.34, 42.53], [-2.28, 4.14, 42.54], [-5.18, 4.09, 40.97], [-3.79, 1.29, 40.97], [-3.04, 3.37, 40.57], [-0.13, 0.56, 40.57], [-0.89, 2.64, 40.17], [-2.28, 5.44, 40.17], [-5.18, 5.4, 38.61], [-3.79, 2.6, 38.61], [-3.04, 4.67, 38.21], [-0.13, 1.87, 38.21], [-0.89, 3.95, 37.81], [-2.28, 1.14, 37.81], [-5.18, 1.1, 36.24], [-3.79, 3.91, 36.24], [-3.04, 0.37, 35.84], [-0.13, 3.18, 35.84], [-0.89, 5.24, 35.47], [-2.29, 2.43, 35.47], [-5.16, 2.4, 33.91], [-3.82, 5.2, 33.91], [-3.06, 1.66, 33.49], [-0.12, 4.46, 33.5], [-0.86, 0.93, 33.14], [-2.31, 3.73, 33.13], [-5.14, 3.66, 31.5], [-3.81, 0.83, 31.51], [-2.97, 2.88, 31.13], [-0.17, 0.08, 31.13], [-0.9, 2.14, 31.15], [-2.25, 4.92, 31.07]], "relaxed_positions_A": [[-1.45, 1.14, 7.86], [-1.45, 4.31, 7.89], [-2.9, 5.53, 8.12], [-1.45, 2.72, 8.7], [-2.9, 2.7, 9.72], [-2.9, 5.56, 9.94], [-1.45, 5.52, 10.91], [-2.9, 2.8, 11.6], [-1.45, 3.97, 11.69], [-1.45, 1.45, 11.8], [-2.9, 2.64, 13.54], [0.0, 0.11, 13.67], [-1.45, 1.28, 13.71], [-2.9, 4.16, 14.48], [-1.45, 4.11, 15.46], [-1.45, 1.41, 15.57], [-2.9, 1.36, 16.55], [-1.45, 4.23, 17.32], [-2.9, 5.41, 17.36], [0.0, 2.88, 17.49], [-1.45, 4.06, 19.25], [-1.45, 1.53, 19.37], [-2.9, 2.71, 19.42], [-1.45, 5.59, 20.18], [-2.9, 5.54, 21.17], [-2.9, 2.83, 21.27], [-1.45, 2.78, 22.26], [-2.9, 0.05, 23.02], [-1.45, 1.23, 23.07], [-1.45, 4.31, 23.19], [-2.9, 5.49, 24.95], [-5.8, 2.97, 25.07], [-1.45, 4.14, 25.14], [-2.89, 1.41, 25.87], [-1.45, 1.37, 26.85], [-1.44, 4.25, 27.02], [-5.8, 4.23, 28.02], [-1.44, 1.42, 28.7], [-5.78, 2.63, 28.78], [-5.78, 0.16, 28.94], [-4.35, 1.14, 7.86], [-4.35, 4.31, 7.89], [-5.81, 5.53, 8.12], [-4.35, 2.72, 8.7], [-5.81, 2.7, 9.72], [-5.8, 5.56, 9.94], [-4.35, 5.52, 10.91], [-5.8, 2.8, 11.6], [-4.35, 3.97, 11.69], [-4.35, 1.45, 11.8], [-5.81, 2.64, 13.54], [-2.9, 0.11, 13.67], [-4.35, 1.28, 13.71], [0.0, 4.16, 14.48], [-4.35, 4.11, 15.46], [-4.35, 1.41, 15.57], [0.0, 1.36, 16.55], [-4.35, 4.23, 17.32], [0.0, 5.41, 17.36], [-2.9, 2.88, 17.49], [-4.35, 4.06, 19.25], [-4.35, 1.53, 19.37], [0.0, 2.71, 19.42], [-4.35, 5.59, 20.18], [0.0, 5.54, 21.17], [0.0, 2.83, 21.27], [-4.35, 2.78, 22.26], [0.0, 0.05, 23.02], [-4.35, 1.23, 23.07], [-4.35, 4.31, 23.19], [-0.0, 5.49, 24.95], [-2.9, 2.97, 25.08], [-4.35, 4.14, 25.13], [-5.81, 1.42, 25.86], [-4.35, 1.37, 26.82], [-4.35, 4.26, 27.0], [-2.9, 4.22, 28.0], [-4.35, 1.41, 28.65], [-2.93, 2.64, 28.81], [-2.9, 0.18, 28.86], [-5.22, 3.08, 53.04], [-3.95, 0.27, 53.05], [-3.2, 2.29, 52.71], [-0.17, 5.09, 52.71], [-1.01, 1.54, 52.58], [-2.36, 4.35, 52.58], [-5.29, 4.37, 50.82], [-3.89, 1.56, 50.82], [-3.13, 3.65, 50.43], [-0.24, 0.85, 50.43], [-1.01, 2.9, 50.05], [-2.36, 0.1, 50.05], [-5.28, 0.05, 48.49], [-3.89, 2.86, 48.49], [-3.14, 4.93, 48.09], [-0.23, 2.13, 48.09], [-0.99, 4.21, 47.69], [-2.38, 1.4, 47.69], [-5.28, 1.36, 46.13], [-3.89, 4.17, 46.13], [-3.14, 0.63, 45.73], [-0.23, 3.44, 45.73], [-0.99, -0.09, 45.33], [-2.38, 2.71, 45.33], [-5.28, 2.67, 43.77], [-3.89, 5.48, 43.76], [-3.14, 1.94, 43.37], [-0.23, 4.75, 43.36], [-0.99, 1.22, 42.96], [-2.38, 4.02, 42.97], [-5.28, 3.97, 41.4], [-3.89, 1.17, 41.4], [-3.14, 3.25, 41.0], [-0.23, 0.44, 41.0], [-0.99, 2.52, 40.6], [-2.38, 5.32, 40.6], [-5.28, 5.28, 39.04], [-3.89, 2.48, 39.04], [-3.14, 4.55, 38.64], [-0.23, 1.75, 38.64], [-0.99, 3.83, 38.24], [-2.38, 1.02, 38.24], [-5.28, 0.98, 36.67], [-3.89, 3.79, 36.67], [-3.14, 0.25, 36.27], [-0.23, 3.06, 36.27], [-0.99, 5.13, 35.87], [-2.38, 2.32, 35.88], [-5.27, 2.31, 34.3], [-3.91, 5.11, 34.32], [-3.15, 1.56, 33.9], [-0.22, 4.38, 33.9], [-0.99, 0.85, 33.5], [-2.38, 3.65, 33.54], [-5.26, 3.66, 31.83], [-3.91, 0.86, 31.84], [-3.06, 2.92, 31.6], [-0.3, 0.09, 31.55], [-1.05, 2.16, 31.33], [-2.34, 4.93, 31.34]], "largest_force_eV_per_A": 0.05}, "notes_on_the_results": {"warnings": ["The slab of FeP₂ carries a field, by which its levels are put 0.19 eV lower at the interface than in its middle. The values are less sure for that.", "Alone, the slab of FeP₂ has states deep in its gap, as a face that isn't fully reconstructed does. Its bare levels, the dipole and the work may therefore be far from a real surface's, and so may the line-up where the crystals hardly bond.", "The joined cell has next to no gap in r²SCAN, so the offsets depend on how the states there are filled."]}, "run_times": ["structure search with the learned potential PET-MAD and D3 (140 atoms): 241 s on 16 vCPUs (Intel Xeon).", "r²SCAN+rVV10 potentials and edges of a bulk crystal in our DFT code, 2 runs (6 to 10 atoms): 5 to 7 s each on 16 vCPUs (AMD EPYC, Intel Xeon).", "HSE06 band edges of a bulk crystal in our DFT code, 2 runs (6 to 10 atoms): 6 to 27 s each on 16 vCPUs (AMD EPYC, Intel Xeon).", "r²SCAN+rVV10 relaxation of a slab in our DFT code, 3 runs (60 to 140 atoms): 83 to 1,758 s each on 16 vCPUs (Intel Xeon).", "r²SCAN+rVV10 single point of a slab in our DFT code, 3 runs (60 to 140 atoms): 38 to 238 s each on 16 vCPUs (Intel Xeon)."]}